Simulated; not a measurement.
{"formula": "Zr5TaRh6", "space_group": "C2/m", "property": "plasma frequency and Fermi velocity", "method": {"name": "r²SCAN", "program": "The DFT code and BoltzTraP2 26.3.1", "known_error": "In our tests on 28 metals, its plasma frequencies missed the measured ones by 13% in the median and were mostly too high, most of all in the magnets Fe and FeSn, at 1.7 and 2.6 times the measured."}, "notes": ["BoltzTraP2 interpolated the bands from 2093 irreducible k-points. The sums over the Fermi surface are at 300 K, without spin–orbit coupling. The plasma frequency is Drude's, unscreened. All electrons are taken to have one mean free path λ, which isn't calculated. Correlations that make electrons heavier are left out."], "structure": {"cell": {"a": 15.363, "b": 4.303, "c": 6.627, "beta": 102.45}, "sites": [["Zr", "2a", 0, 0, 0], ["Zr", "4i", 0.3231, 0, 0.9113], ["Zr", "4i", 0.3247, 0, 0.4125], ["Ta", "2c", 0, 0, 0.5], ["Rh", "4i", 0.1406, 0, 0.3239], ["Rh", "4i", 0.1407, 0, 0.8169], ["Rh", "4i", 0.4999, 0, 0.2663]], "relaxed_in": "r²SCAN", "starting_structure": "a guess, made by putting other elements into another crystal's structure, and relaxing or resizing it with learned potentials"}, "values": {"plasma_frequency_eV": 3.56, "rms_fermi_velocity_1e5_m_per_s": 4.36, "resistivity_times_mean_free_path_1e-16_ohm_m2": 17.9, "lowest_plasma_frequency_eV": 2.26, "highest_plasma_frequency_eV": 4.57, "resistivity_times_mean_free_path_along_best_axis_1e-16_ohm_m2": 11.0, "resistivity_times_mean_free_path_along_worst_axis_1e-16_ohm_m2": 41.5}, "ground_state": {"method": "r²SCAN", "program": "dft", "energy_above_hull_meV_per_atom": 0, "magnetic_order": "none"}, "notes_on_the_results": {"notes": ["The plasma frequency is 4.57 eV along c, 3.49 along b and 2.26 normal to the bc plane, with a root mean square of 3.56. On their own k-mesh, these sums have 0.46 states per eV and atom at the Fermi level.", "The resistivity times λ is 11.0 × 10⁻¹⁶ Ω m² along c, 18.9 along b and 41.5 normal to the bc plane, with a harmonic mean of 17.9."]}, "run_times": {"this_property": ["r²SCAN single point with band energies, 9 runs (12 atoms, 225 k-points): from 12 s (bands at 112 k-points) to 34 s (bands at 698 k-points) on 16 vCPUs (AMD EPYC), summing to 3.6 min.", "BoltzTraP2, band interpolation and Boltzmann transport, 4 runs (12 atoms, 6 bands): from 4 s (295 irreducible k-points) to 25 s (2,093 irreducible k-points) on 4 vCPUs (AMD EPYC), summing to 40 s.", "Together these used 61 vCPU-minutes."]}}